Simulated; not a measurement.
{"material": "amorphous Al₄₈Ta₂₈Si₂₄ oxide", "family": "silicate, aluminate and oxynitride glasses", "design": {"Al": 48, "Mg": 0, "Sr": 0, "La": 0, "Y": 0, "Sc": 0, "Ta": 28, "Ti": 0, "nitrogen": 0}, "nominal_atomic_percent": {"Al": 16.55, "Ta": 9.65, "Si": 8.28, "O": 65.52}, "method": "One small cell of this glass, which a learned potential quenched from the melt. r²SCAN in the DFT code relaxed the atoms without spin, in a cell whose volume the potential had set, and HSE06 was run on the result. A gap lies between a cell's highest filled and lowest empty levels at Γ, so tail and defect states count. The formation energy is from the elements' crystals and O₂ and N₂ molecules, with no correction. The quench is many orders of magnitude faster than any real melt's, and the glass has no hydrogen or pores, so a deposited film may be denser or lighter. This composition may crystallise or unmix when it is really melted.", "check_against_measurements": "None of these values has been checked against measurements.", "atoms_in_the_cell": {"Al": 14, "O": 55, "Si": 7, "Ta": 8}, "shows_crystalline_order": false, "formation_energy_ev_per_atom": -3.013, "r2scan_gap_ev": 3.725, "hse06_gap_ev": 4.905, "relaxation": {"converged": true, "steps": 15, "energy_change_ev": -0.24, "largest_force_left_ev_per_angstrom": 0.022}, "structure_from_the_learned_potential": {"cubic_cell_side_angstrom": 10.571, "positions_angstrom": {"Al": [[8.9, 4.779, 5.56], [1.088, 6.236, 0.349], [9.246, 2.534, 0.151], [5.845, 2.855, 1.978], [5.686, 7.481, 3.677], [7.121, 5.16, 10.25], [2.976, 7.266, 5.469], [4.589, 1.782, 5.643], [5.78, 5.455, 1.953], [3.775, 4.597, 9.81], [2.835, 3.958, 1.93], [3.744, 7.965, 1.115], [9.388, 5.012, 8.813], [0.427, 2.263, 5.782]], "O": [[8.509, 1.019, 4.797], [7.862, 10.246, 2.612], [4.792, 3.538, 5.349], [8.893, 9.085, 0.435], [10.37, 5.682, 1.574], [6.969, 2.67, 3.267], [8.25, 1.153, 0.42], [1.604, 3.336, 6.641], [4.554, 6.625, 4.881], [2.152, 8.081, 4.196], [5.592, 9.176, 4.245], [3.702, 0.998, 4.35], [1.037, 1.486, 4.337], [3.823, 2.932, 9.492], [10.499, 2.234, 9.572], [10.569, 1.237, 7.108], [6.202, 1.116, 5.26], [1.45, 9.908, 2.503], [3.777, 7.644, 9.974], [7.559, 6.344, 1.109], [2.537, 4.999, 0.506], [7.484, 3.615, 5.584], [5.332, 5.487, 9.861], [2.114, 1.041, 8.731], [0.365, 7.683, 10.22], [9.141, 5.542, 3.812], [4.961, 7.068, 2.064], [9.88, 4.906, 7.099], [7.711, 6.104, 6.056], [5.207, 1.399, 1.422], [3.05, 5.42, 8.4], [5.402, 5.687, 7.194], [9.125, 8.339, 8.378], [3.493, 7.906, 7.032], [10.063, 3.528, 4.836], [6.401, 9.829, 0.446], [7.849, 8.904, 5.979], [4.223, 1.492, 7.269], [6.116, 8.07, 8.149], [6.598, 4.113, 1.039], [3.942, 9.676, 1.382], [1.749, 6.126, 6.062], [0.058, 10.189, 9.281], [7.557, 7.892, 3.476], [10.322, 8.001, 2.849], [0.515, 5.312, 9.259], [2.454, 2.241, 1.886], [7.955, 6.066, 8.837], [2.08, 7.431, 1.626], [4.529, 4.118, 2.28], [4.469, 0.399, 9.651], [6.379, 5.628, 3.651], [1.677, 4.439, 3.152], [8.521, 3.966, 9.922], [9.902, 2.966, 1.76]], "Si": [[0.501, 1.054, 8.643], [1.357, 8.315, 2.835], [7.377, 2.179, 4.722], [7.874, 10.278, 0.976], [9.945, 8.823, 9.739], [4.978, 0.065, 0.576], [3.659, 1.5, 8.761]], "Ta": [[4.471, 7.053, 8.346], [1.407, 4.972, 7.432], [5.783, 5.082, 5.466], [10.431, 4.224, 2.973], [7.296, 9.931, 4.431], [2.302, 0.905, 3.153], [7.728, 7.556, 7.398], [8.806, 6.911, 2.454]]}}, "structure_relaxed_by_dft": {"cubic_cell_side_angstrom": 10.571, "positions_angstrom": {"Al": [[8.889, 4.773, 5.581], [1.062, 6.207, 0.346], [9.255, 2.529, 0.14], [5.881, 2.839, 1.96], [5.709, 7.489, 3.692], [7.131, 5.231, 10.289], [2.984, 7.253, 5.484], [4.587, 1.748, 5.615], [5.602, 5.394, 2.072], [3.789, 4.581, 9.777], [2.806, 3.873, 1.9], [3.743, 7.994, 1.108], [9.376, 4.991, 8.845], [0.433, 2.262, 5.766]], "O": [[8.509, 1.014, 4.805], [7.8, 10.259, 2.614], [4.814, 3.521, 5.329], [8.916, 9.182, 0.447], [10.404, 5.642, 1.618], [7.021, 2.694, 3.244], [8.193, 1.216, 0.465], [1.588, 3.369, 6.648], [4.567, 6.632, 4.894], [2.197, 8.08, 4.196], [5.608, 9.193, 4.248], [3.676, 1.02, 4.31], [1.022, 1.565, 4.266], [3.875, 2.922, 9.484], [10.442, 2.25, 9.494], [0.014, 1.215, 7.063], [6.201, 1.103, 5.193], [1.452, 9.892, 2.499], [3.794, 7.699, 9.962], [7.754, 6.402, 1.058], [2.561, 4.976, 0.506], [7.471, 3.605, 5.598], [5.321, 5.523, 9.813], [2.106, 1.104, 8.707], [0.332, 7.693, 10.283], [9.129, 5.507, 3.815], [4.948, 7.065, 2.069], [9.877, 4.904, 7.123], [7.708, 6.099, 6.066], [5.215, 1.412, 1.384], [3.027, 5.445, 8.401], [5.344, 5.624, 7.176], [9.12, 8.351, 8.421], [3.498, 7.86, 7.063], [10.036, 3.534, 4.863], [6.398, 9.838, 0.416], [7.86, 8.884, 5.977], [4.225, 1.486, 7.245], [6.139, 8.046, 8.151], [6.519, 4.229, 1.081], [3.959, 9.694, 1.392], [1.712, 6.147, 6.075], [0.079, 10.204, 9.266], [7.59, 7.894, 3.497], [10.362, 7.974, 2.88], [0.496, 5.313, 9.294], [2.421, 2.168, 1.799], [7.944, 6.052, 8.804], [2.101, 7.427, 1.627], [4.478, 4.023, 2.349], [4.441, 0.368, 9.629], [6.362, 5.66, 3.654], [1.683, 4.375, 3.152], [8.505, 3.993, 9.993], [9.977, 2.934, 1.738]], "Si": [[0.502, 1.063, 8.604], [1.385, 8.31, 2.837], [7.386, 2.173, 4.701], [7.846, 10.315, 0.974], [9.952, 8.86, 9.774], [4.978, 0.072, 0.55], [3.665, 1.494, 8.747]], "Ta": [[4.486, 7.035, 8.376], [1.375, 4.991, 7.439], [5.806, 5.054, 5.49], [10.448, 4.173, 2.973], [7.321, 9.923, 4.437], [2.284, 0.9, 3.125], [7.759, 7.569, 7.42], [8.838, 6.908, 2.489]]}}, "run_times": ["a learned potential's quench at 7 K/ps in LAMMPS, 4 melts to a run, 4 runs (397 to 403 atoms): 3,357 to 3,594 s each on 4 vCPUs (AMD EPYC).", "a learned potential's quench of 6 small cells in LAMMPS (78 atoms): 270 s on 4 vCPUs (AMD EPYC).", "r²SCAN relaxation, 6 runs (78 to 84 atoms): 20 to 110 s each on 16 vCPUs (AMD EPYC).", "r²SCAN single point, 6 runs (78 to 84 atoms): 7 to 10 s each on 16 vCPUs (AMD EPYC).", "HSE06 single point, 6 runs (78 to 84 atoms): 13 to 26 s each on 16 vCPUs (AMD EPYC)."]}